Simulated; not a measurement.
{"film": "amorphous In–Ga–Zn oxide (In:Ga:Zn = 1:4:1)", "defect": "one H in an oxygen vacancy", "series": "Single H atoms in oxygen vacancies in amorphous In–Ga–Zn oxide (In:Ga:Zn = 1:4:1), from site to site", "method": "Plane-wave PAW DFT in our DFT code, at the one k-point (¼, ¼, ¼) and at the film's own fixed lattice. r²SCAN found the structures, with the middle of a smooth cutoff at 330 eV in the searches and then at 540 eV. HSE06, DD-PBE0 and HISS are single points at those structures, at 510 eV. DD-PBE0 has 1/ε∞ = 0.294 of exact exchange, by the film's calculated ε∞, and HISS is a double range-separated hybrid. An even number of electrons was relaxed without spin, and then tested for a lower magnetic state in r²SCAN, but in the hybrids only at saddles with a narrow gap. \"HSE06, relaxed\" is no single point, but has each structure converged again in HSE06. At each charge DFT relaxed starting structures about the site, and for a full shell that stayed there a learned potential proposed more. The lowest form at the site was taken, which needn't be the lowest in the cell. Where hops were searched, it then settled, step by step, into any lower minimum that it reaches with its electrons kept, either over less than 0.2 eV or, if that minimum is no hop away, by a way no higher than its lowest hop. Values are for the settled form unless they say otherwise. Only forms with the H on metal were searched, and a hydroxyl beside trapped electrons may lie lower. Further electrons count as the defect's if a metal within 4.2 Å of the H has a good share of them, so their trap may be a new bond beside it. Some starts at −1 moved metals or an O by 1 to 3 Å to make room for one, and how fast such a form arises is unknown. The learned potential followed up only the first round of those starts, and only where that gave a new or lower form. A hop moves an O or H by over 1.5 Å to another site, or changes what an H is bonded to. It keeps any trapped electrons at every minimum and saddle on its way, and in r²SCAN has a barrier back of at least 0.15 eV. Its barrier is r²SCAN's highest saddle over the start, with no zero-point energy or correction for images. Where it has several, those within 0.1 eV of that one were tested too, and some lower ones, as where its prefactor is large. Its rate adds the waiting time over any of them that lengthens the wait by a quarter or more in some method. An untested one may still be the slowest. A rate is along that one way, and counts no time in any minimum but the start. A hop's end may fall further. A single hop may be undone, so these aren't the activation energies of diffusion. Climbing-image nudged elastic bands (NEBs) ran towards the likeliest neighbouring minima. A saddle was sought at each hump, and any that converged was relaxed down both sides, until saddles, or NEBs with no hump, joined the two ends, or a few rounds had run. The lowest hops found are given, with each sort of end in turn. Rates are from harmonic transition-state theory with quantum modes and no thermal expansion, times Skodje and Truhlar's tunnelling factor for a parabolic barrier. A prefactor is one saddle's rate divided by exp(−barrier/kT), so it includes the zero-point energy, which the barrier leaves out. Every method's rate has r²SCAN's prefactor, in which any other mode within 15 cm⁻¹ of zero counts as 15. The modes are the whole cell's, at the lower cutoff. Structures and charges are r²SCAN's. In, Ga and Zn count as bonded to O within 2.65, 2.35 and 2.5 Å, and to H within 2.45, 2.2 and 2.25. A bond to O is broken or made if it passes that by 0.15 Å on both sides. Coordinates are in Å from the O, the vacant site, the H or the middle of two H.", "film's_making": "The film is modelled by 8 cubic, periodic and stoichiometric cells of 174 atoms, with no surface and no hydrogen of their own. A learned potential cooled each from a melt, at 10 K/ps from 1,900 to 700 K, at no pressure. r²SCAN relaxed the cells to zero pressure, though a cube keeps a shear stress of about 1 GPa, and aged them: it put a vacancy (neutral, and +2) or a proton at each O, or a hydride beside each metal atom, relaxed, undid that and relaxed again, and kept any form that was over 0.04 eV lower with no O–O or metal–metal bond. A wider search can still find lower ones. A sputtered or ALD film isn't made so, and its structure may differ.", "known_errors": "At 34 sites r²SCAN's search was repeated with twice the effort and another seed. Of their 50 lowest barriers, 37 stayed within 0.05 eV. The rest moved by a median of 24%, and three several-fold, mostly as the defect began in another form. At the full cutoff and with opposite finite differences, 12 hops' r²SCAN prefactors moved by 0.08 of a decade (root mean square; 20%), but the harmonic approximation itself wasn't tested. Converged again in cells eight times as large, in r²SCAN at the lower cutoff, 61 barriers moved by 0.10 eV (root mean square; 12% of their mean), and most where the defect rearranges the film widely. Nine more had saddles whose filled level lay over r²SCAN's conduction edge or within 0.3 eV of it, and at least four of those ionised. Even with their electrons kept at the defect, the nine fell by 25% on average (17% in HSE06 at those structures), and two by over 75%. At the same structures, 31 r²SCAN barriers differed in VASP by 0.05 eV (root mean square; 6%). Against the RPA at the same structures, 36 barriers of defects with H were on average 12% lower in r²SCAN, and 7 to 8% in HSE06 and DD-PBE0, while HISS's scattered by 12%. For 24 of bare vacancies, the root mean square difference was 5% in HSE06 and DD-PBE0, 10% in r²SCAN and 14% in HISS.", "lab_check": "We found no measured barrier or rate that is known to be this defect's, so these values are unchecked. Models of films' anneals and transistors' drift that were built on like calculations have missed their tests against measurements.", "cell": {"atoms": "In12 Ga48 Zn12 O102", "side_Å": 12.82, "film's_density_g/cm³": 5.53}, "site": "cell 2, site 75 (InGa2), an O that was chosen at random, apart from its cell's others", "charges": [{"charge": "+1", "start": {"vacant_O_site_in_the_perfect_film": {"its_metals_(and_how_many_O_each_has)": "Ga at 1.83 Å (4 O), Ga at 1.84 Å (4 O), In at 2.15 Å (6 O)", "Bader_charge_e": -1.32, "electron's_potential_energy_over_the_mean_at_O_eV": 0.06}, "hydrogen_is": "H on metal", "hydrogen": [{"nearest_O_Å": 2.692, "its_metals": "Ga at 1.70 Å (3 O), Ga at 1.70 Å (3 O)", "Bader_charge_e": -0.46}]}, "search": "36 relaxations at neighbouring places, 24 NEBs and 35 saddles", "hops": [{"hop": "from H on metal to a hydroxyl", "saddles_on_the_way": 1, "H_moves_Å": [2.12], "film's_change": {"furthest_move": "Ga by 0.42 Å"}, "saddle": {"its_unstable_mode_moves_most": "H", "hydrogen": [{"nearest_O_Å": 1.46, "its_metals": "Ga at 1.96 Å (3 O), Ga at 2.01 Å (3 O), In at 2.44 Å (6 O)", "Bader_charge_e": -0.01}], "atoms_within_3.5_Å_of_the_moving_H_xyz": "H 0.00 0.00 0.00; O 0.39 1.29 -0.56; Ga 1.05 -1.55 -0.58; Ga -1.49 -1.32 0.25; In -0.62 0.56 -2.29; O 2.48 -0.51 0.01; O 1.17 -0.62 -2.23; Ga 2.27 1.01 -1.15; O -2.28 -0.97 -1.48; O -2.77 -0.26 1.01; In -0.11 3.08 0.55; O 0.76 -0.81 3.22; O -1.85 2.44 1.53; O 0.61 -3.28 -1.04", "imaginary_wavenumber_cm⁻¹": 1292}, "end": {"hydrogen_is": "a hydroxyl", "hydrogen": [{"nearest_O_Å": 0.974, "next_O_Å": 2.31, "between_those_O_Å": 2.84, "nearest_O's_metals": "In at 2.19 Å (6 O), In at 2.19 Å (6 O), Ga at 2.27 Å (6 O)", "Bader_charge_e": 0.59}], "trapped_electrons": {"of_the_highest_filled_level": "Ga with 3 O has 18% (and gains 0.60 e), Ga with 3 O has 18% (and gains 0.63 e)", "closest_of_those_metals": "Ga–Ga at 2.51 Å, against 3.27 in the perfect film"}}, "end_over_the_start_eV": {"r²SCAN": -0.04, "HSE06": -0.09, "DD-PBE0": -0.05, "HISS": 0.1, "HSE06, relaxed": -0.11}, "barrier_eV": {"r²SCAN": 1.19, "HSE06": 1.23, "DD-PBE0": 1.3, "HISS": 1.51, "HSE06, relaxed": 1.23}, "barrier's_range_across_methods": {"eV": 0.32, "percent_of_their_mean": 25}, "zero-point_change_eV": -0.1, "rates": {"100 °C": {"prefactor_THz": 210.0, "log10_of_the_rate_per_second": {"r²SCAN": -1.7, "HSE06": -2.3, "DD-PBE0": -3.3, "HISS": -6.1, "HSE06, relaxed": -2.4}, "range_in_decades": 4.4, "H's_rate_over_D's": 4.3}, "250 °C": {"prefactor_THz": 54.0, "log10_of_the_rate_per_second": {"r²SCAN": 2.3, "HSE06": 1.9, "DD-PBE0": 1.2, "HISS": -0.8, "HSE06, relaxed": 1.8}, "range_in_decades": 3.1, "H's_rate_over_D's": 2.3}, "400 °C": {"prefactor_THz": 32.0, "log10_of_the_rate_per_second": {"r²SCAN": 4.6, "HSE06": 4.3, "DD-PBE0": 3.8, "HISS": 2.2, "HSE06, relaxed": 4.3}, "range_in_decades": 2.4, "H's_rate_over_D's": 1.9}}}, {"hop": "from H on metal to a hydroxyl", "saddles_on_the_way": 2, "H_moves_Å": [2.6], "film's_change": {"furthest_move": "Ga by 1.02 Å", "move_over_0.5_Å": "2 Ga and 2 O", "bonds_broken": "1 In–O and 1 Ga–O", "bonds_made": "3 Ga–O"}, "saddle": {"its_unstable_mode_moves_most": "H", "hydrogen": [{"nearest_O_Å": 1.365, "next_O_Å": 2.53, "between_those_O_Å": 2.73, "nearest_O's_metals": "Ga at 1.87 Å (4 O), Ga at 1.88 Å (4 O)", "its_metals": "Ga at 1.84 Å (3 O)", "Bader_charge_e": 0.08}], "atoms_within_3.5_Å_of_the_moving_H_xyz": "H 0.00 0.00 0.00; O 1.00 -0.93 0.01; Ga -1.52 0.43 0.93; Ga 2.39 0.28 0.35; O 1.79 1.47 -1.02; In -0.24 2.38 -0.98; O -1.43 -1.07 2.00; Ga 1.75 -2.13 -1.21; Ga -0.15 -2.41 1.81; O -2.98 0.55 -0.31; O -1.45 -0.87 -2.65; O 1.46 -1.72 2.49; Ga -2.72 0.33 -2.10", "imaginary_wavenumber_cm⁻¹": 1261}, "end": {"hydrogen_is": "a hydroxyl", "hydrogen": [{"nearest_O_Å": 0.978, "next_O_Å": 2.46, "between_those_O_Å": 2.71, "nearest_O's_metals": "Ga at 1.90 Å (4 O), Ga at 1.98 Å (4 O)", "Bader_charge_e": 0.6}], "trapped_electrons": {"of_the_highest_filled_level": "Ga with 3 O has 21% (and gains 0.71 e), In with 5 O has 16% (and gains 0.49 e)", "closest_of_those_metals": "Ga–In at 2.79 Å, against 3.49 in the perfect film"}}, "end_over_the_start_eV": {"r²SCAN": 0.7, "HSE06": 0.6, "DD-PBE0": 0.64, "HISS": 0.81, "HSE06, relaxed": 0.59}, "barrier_eV": {"r²SCAN": 1.4, "HSE06": 1.42, "DD-PBE0": 1.48, "HISS": 1.69, "HSE06, relaxed": 1.41}, "barrier's_range_across_methods": {"eV": 0.29, "percent_of_their_mean": 20}, "zero-point_change_eV": -0.09, "rates": {"100 °C": {"prefactor_THz": 270.0, "log10_of_the_rate_per_second": {"r²SCAN": -4.5, "HSE06": -4.7, "DD-PBE0": -5.6, "HISS": -8.4, "HSE06, relaxed": -4.7}, "range_in_decades": 3.9, "H's_rate_over_D's": 4.4}, "250 °C": {"prefactor_THz": 75.0, "log10_of_the_rate_per_second": {"r²SCAN": 0.4, "HSE06": 0.2, "DD-PBE0": -0.4, "HISS": -2.4, "HSE06, relaxed": 0.3}, "range_in_decades": 2.8, "H's_rate_over_D's": 2.4}, "400 °C": {"prefactor_THz": 46.0, "log10_of_the_rate_per_second": {"r²SCAN": 3.2, "HSE06": 3.1, "DD-PBE0": 2.5, "HISS": 1.0, "HSE06, relaxed": 3.1}, "range_in_decades": 2.2, "H's_rate_over_D's": 1.9}}}, {"hop": "H moves among the metals", "saddles_on_the_way": 2, "H_moves_Å": [4.18], "film's_change": {"furthest_move": "Ga by 0.99 Å", "move_over_0.5_Å": "2 Ga", "bonds_made": "2 Ga–O"}, "saddle": {"its_unstable_mode_moves_most": "H", "hydrogen": [{"nearest_O_Å": 2.423, "its_metals": "Ga at 1.59 Å (3 O)", "Bader_charge_e": -0.37}], "atoms_within_3.5_Å_of_the_moving_H_xyz": "H 0.00 0.00 0.00; Ga -0.41 1.16 1.00; O -1.44 1.89 -0.47; O 0.53 0.27 2.37; Ga 1.60 -1.16 1.72; O 2.72 -0.06 0.19; O 0.14 0.28 -2.76; O 1.07 -2.57 0.59; Ga -1.09 1.52 -2.20; O -2.60 -1.26 -1.34; O -1.75 -2.35 1.67; O -0.79 2.79 1.84", "imaginary_wavenumber_cm⁻¹": 240}, "end": {"hydrogen_is": "H on metal", "hydrogen": [{"nearest_O_Å": 2.407, "its_metals": "Ga at 1.54 Å (3 O)", "Bader_charge_e": -0.38}]}, "end_over_the_start_eV": {"r²SCAN": 0.56, "HSE06": 0.64, "DD-PBE0": 0.67, "HISS": 0.8, "HSE06, relaxed": 0.64}, "barrier_eV": {"r²SCAN": 2.08, "HSE06": 2.14, "DD-PBE0": 2.2, "HISS": 2.41, "HSE06, relaxed": 2.14}, "barrier's_range_across_methods": {"eV": 0.33, "percent_of_their_mean": 15}, "zero-point_change_eV": -0.06, "rates": {"100 °C": {"prefactor_THz": 45.0, "log10_of_the_rate_per_second": {"r²SCAN": -14.4, "HSE06": -15.3, "DD-PBE0": -16.0, "HISS": -18.9, "HSE06, relaxed": -15.3}, "range_in_decades": 4.5, "H's_rate_over_D's": 1.3}, "250 °C": {"prefactor_THz": 34.0, "log10_of_the_rate_per_second": {"r²SCAN": -6.5, "HSE06": -7.1, "DD-PBE0": -7.6, "HISS": -9.7, "HSE06, relaxed": -7.1}, "range_in_decades": 3.2, "H's_rate_over_D's": 1.2}, "400 °C": {"prefactor_THz": 30.0, "log10_of_the_rate_per_second": {"r²SCAN": -2.1, "HSE06": -2.6, "DD-PBE0": -3.0, "HISS": -4.6, "HSE06, relaxed": -2.5}, "range_in_decades": 2.5, "H's_rate_over_D's": 1.2}}}]}], "note_on_the_runs": "A run of rough relaxations has up to four, with the time of all and the steps of the longest.", "run_times": ["rough r²SCAN relaxations of a search, in our DFT code, 9 runs (174 atoms): 190 to 613 s each on 8 vCPUs (AMD EPYC).", "rough r²SCAN bands, with their saddles and descents, in our DFT code, 24 runs (174 atoms): 293 to 1,516 s each on 8 vCPUs (AMD EPYC).", "r²SCAN saddle search and single point, in our DFT code, 3 runs (174 atoms): 220 to 495 s each on 8 vCPUs (AMD EPYC, Intel Xeon).", "single points in HSE06, DD-PBE0, HISS, with the search for lower states, in our DFT code, 6 runs (174 atoms): 40 to 53 s each on one H100.", "HSE06 saddle search and single point, in our DFT code, 3 runs (174 atoms): 28 to 36 s each on one H100.", "r²SCAN relaxation and single point, in our DFT code, 3 runs (174 atoms): 174 to 381 s each on 8 vCPUs (AMD EPYC, Intel Xeon).", "HSE06 relaxation and single point, in our DFT code, 3 runs (174 atoms): 24 to 37 s each on one H100.", "the whole cell's rough r²SCAN force constants, by finite differences, in our DFT code, 4 runs (174 atoms): 193 to 198 s each on one H100."]}